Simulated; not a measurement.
{"formula": "Rb2NaScAt6", "space_group": "Fm-3m", "property": "band gap", "method": {"name": "HSE06, without phonons or spin–orbit coupling, but for the values that name the coupling", "program": "dft", "known_error": "We have no test against measurement on compounds of Po or At, and in our tests on 56 of Tl, Pb or Bi, HSE06 without spin–orbit coupling missed the measured gap by 0.5 eV on average, and was usually too wide."}, "notes": ["The change that spin–orbit coupling makes to the gap is from HSE06 made self-consistent with it.", "In our tests on 16 gaps under 4 eV, HSE06 with the coupling was 0.2 eV narrower than measured on average, and it can be 1 eV narrower in an ionic crystal.", "The remaining notes are on the crystal's structure and ground state.", "Nearly all the compounds of At from which the hull is built are copies of like elements' compounds, so a missing competing phase is likelier than usual.", "Spin–orbit coupling, left out unless a result names it, is strong in At. In our r²SCAN tests it raised four astatides' formation energies by 0.2 eV per At atom, lowered KAtF₄'s by as much, and narrowed the astatides' gaps by up to 0.9 eV."], "structure": {"cell": {"a": 12.159}, "sites": [["Rb", "8c", 0.25, 0.25, 0.25], ["Na", "4a", 0, 0, 0], ["Sc", "4b", 0.5, 0.5, 0.5], ["At", "24e", 0.257, 0, 0]], "relaxed_in": "r²SCAN+rVV10", "starting_structure": "a guess, made by putting other elements into another crystal's structure, with its cell estimated from like compounds, by learned potentials and a fit to DFT's volumes"}, "values": {"band_gap_eV": 2.91, "gap_type": "direct", "valence_top_at": "Γ", "conduction_bottom_at": "Γ", "least_direct_gap_eV": 2.91, "band_gap_with_spin_orbit_eV": 2.38, "least_direct_gap_with_spin_orbit_eV": 2.38}, "ground_state": {"method": "r²SCAN+rVV10", "program": "dft", "energy_above_hull_meV_per_atom": 45, "band_gap_eV": 2.16, "band_gap_with_spin_orbit_eV": 1.71, "magnetic_order": "none"}, "notes_on_the_results": {"notes": ["The conduction bands are as low at X, to within 0.01 eV."]}, "run_times": {"this_property": ["HSE06 single point with band energies (10 atoms, 3×3×3 k-mesh, bands at 3 k-points): 54 s on 16 vCPUs (Intel Xeon).", "HSE06 single point (10 atoms, 2×2×2 k-mesh): 17 s on 16 vCPUs (Intel Xeon).", "HSE06+SOC single point (10 atoms, 2×2×2 k-mesh): 5.1 min on 16 vCPUs (Intel Xeon).", "Together these used 1.7 vCPU-hours."]}}